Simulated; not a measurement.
{"series": "Local modes of N_O–Ti_Zr in monoclinic ZrO₂, by charge", "what_changes": "the charge", "about": "These values are gathered from the members' own records, and the series may have further members that aren't given here. A pair of members is compared in the methods that have both. The methods disagree on it if two put it in opposite orders, each by more than any stated margin, and it's otherwise too close to tell if one is within that margin. Signs are counted likewise. A percentage is null where the mean size is within the margin. Agreement between methods doesn't show that they're right.", "quantities": [{"quantity": "the harmonic wavenumber of the highest local vibrational mode of the defect's light atoms and their neighbours, in cm⁻¹", "methods_and_checks": ["Plane-wave PAW DFT in VASP, by finite displacements, in cells of 64 to 224 sites. Each method relaxes the defect itself, on one fixed lattice. A mode counts as local only outside the host's phonon bands, so a defect with none may still vibrate faster than one whose mode lies in a gap between them. Another method's value is for the mode that is highest in r²SCAN, though it may not be that method's own highest. It's r²SCAN's value times their ratio, which may be from a smaller cell or fewer k-points. A small v is a vacancy. For modes of heavier atoms, r²SCAN passed a check against 45 measured lines in semiconductors, with none in an oxide. It found no mode for one. Its harmonic values of the rest were 2.0% off on average and 9% at worst, and its changes between defects in one host were 8% off, with the right sign in 269 of the 270 that were over 3%. HSE06 was about 2% off, and PBEsol and RPBE 3 to 4% too low."], "members": [{"member": "+2", "note": "In r²SCAN it lies 25% above the host's phonon bands. The light atom with the largest share is N (54%), which is nearest to O at 1.37 Å and Ti at 2.02 Å.", "r²SCAN": 1011.0, "HSE06": 1077.0, "PBEsol": 1032.0, "RPBE": 999.0}, {"member": "+3", "note": "In r²SCAN it lies 15% above the host's phonon bands. The light atom with the largest share is N (56%), which is nearest to O at 1.43 Å and O at 1.45 Å.", "r²SCAN": 926.0, "HSE06": 990.0, "PBEsol": 925.0, "RPBE": 902.0}, {"member": "+4", "note": "In r²SCAN it lies 42% above the host's phonon bands. The light atom with the largest share is N (60%), which is nearest to O at 1.34 Å and O at 1.39 Å.", "r²SCAN": 1146.0, "HSE06": 1222.0, "PBEsol": 1128.0, "RPBE": 1113.0}], "agreement": {"margin": 10.0, "all methods": {"on_each_member's_sign": {"agree": 3, "disagree": 0}, "on_each_pair's_order": {"agree": 3, "disagree": 0}}, "HSE06 against r²SCAN": {"on_each_member's_sign": {"agree": 3, "disagree": 0}, "on_each_pair's_order": {"agree": 3, "disagree": 0}, "mean_difference": 68.7, "mean_absolute_difference_as_percent_of_the_mean_size": 6.7, "mean_absolute_difference_in_changes_between_members_as_percent_of_their_mean_size": 5.5}, "PBEsol against r²SCAN": {"on_each_member's_sign": {"agree": 3, "disagree": 0}, "on_each_pair's_order": {"agree": 3, "disagree": 0}, "mean_difference": 0.667, "mean_absolute_difference_as_percent_of_the_mean_size": 1.3, "mean_absolute_difference_in_changes_between_members_as_percent_of_their_mean_size": 17.7}, "RPBE against r²SCAN": {"on_each_member's_sign": {"agree": 3, "disagree": 0}, "on_each_pair's_order": {"agree": 3, "disagree": 0}, "mean_difference": -23.0, "mean_absolute_difference_as_percent_of_the_mean_size": 2.2, "mean_absolute_difference_in_changes_between_members_as_percent_of_their_mean_size": 9.5}}}]}